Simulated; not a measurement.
{"formula": "Ti4Sn(PO4)6", "space_group": "R-3", "property": "elastic stiffness", "method": {"name": "r²SCAN, from the stresses under strains of about 1% with the atoms relaxed, at 0 K", "program": "dft", "known_error": "In our tests of r²SCAN on semiconductors and insulators without moments, the bulk modulus was typically 6% from the measured one (167 crystals), and the shear modulus 4%, mostly too high (57)."}, "notes": ["The constants are the independent ones, in Voigt's notation, with x along a and y in the plane of a and b.", "The first three moduli are a polycrystal's, as Hill's means of Reuss's and Voigt's bounds, and they give the sound speeds and the Debye temperature. The hydrostatic bulk modulus is a single crystal's, in the limit of zero pressure. The minimum conductivity is Cahill's estimate of what vibrations alone would carry in the same solid fully disordered, at high temperature, and isn't the crystal's.", "An elastically stable crystal can still have unstable vibrations.", "The values leave out spin–orbit coupling.", "The remaining notes are on the crystal's structure and ground state.", "The gap in r²SCAN is typically 20 to 30% too narrow, by our tests."], "structure": {"cell": {"a": 8.359, "c": 22.544}, "sites": [["Ti", "6c", 0, 0, 0.1492], ["Ti", "6c", 0, 0, 0.3555], ["Sn", "3a", 0, 0, 0], ["P", "18f", 0.0037, 0.2856, 0.7479], ["O", "18f", 0.0102, 0.1855, 0.09], ["O", "18f", 0.0118, 0.8172, 0.194], ["O", "18f", 0.0684, 0.2169, 0.4013], ["O", "18f", 0.0729, 0.2158, 0.697]], "relaxed_in": "r²SCAN", "starting_structure": "a guess, made by putting other elements into another crystal's structure, and relaxing or resizing it with learned potentials"}, "values": {"bulk_modulus_GPa": 69.9, "shear_modulus_GPa": 55.2, "young_modulus_GPa": 131, "poisson_ratio": 0.19, "elastically_stable": true, "elastic_constants_GPa": {"C11": 124, "C12": 5.7, "C13": 60.3, "C33": 179, "C44": 65.2, "C14": -10.3, "C15": -0.8}, "density_g_per_cm3": 3.21, "hydrostatic_bulk_modulus_GPa": 64.5, "bulk_modulus_bounds_GPa": [64.5, 75.4], "shear_modulus_bounds_GPa": [52.6, 57.8], "universal_anisotropy_index": 0.67, "bulk_over_shear_modulus": 1.27, "young_moduli_along_x_y_z_GPa": [99.9, 99.9, 123], "linear_compressibilities_along_x_y_z_per_TPa": [7.49, 7.49, 0.54], "longitudinal_sound_speed_km_per_s": 6.68, "transverse_sound_speed_km_per_s": 4.15, "mean_sound_speed_km_per_s": 4.57, "debye_temperature_K": 579, "minimum_lattice_thermal_conductivity_W_per_m_K": 1.5}, "ground_state": {"method": "r²SCAN", "program": "dft", "energy_above_hull_meV_per_atom": 0, "magnetic_order": "none"}, "run_times": {"this_property": ["r²SCAN relaxation in a fixed cell for the elastic constants, 5 runs (35 atoms, 50 k-points): from 13 s (4 steps) to 49 s (6 steps) on 16 vCPUs (AMD EPYC), summing to 2.9 min."]}}